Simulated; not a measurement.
{"material": "P6₃/mmc Ru(0001) on Fm-3m K₂Se(111)", "family": "metals on semiconductors and insulators", "design": {"substrate": "K2Se", "film": "Ru", "fit": 1}, "method": "One abrupt interface between two stoichiometric slabs in vacuum, at 0 K, with the film strained to the substrate. Indices are on the axes of each space group's standard setting. Each crystal was relaxed beforehand in r²SCAN+rVV10 in VASP. The learned potential PET-MAD ranked its faces and endings, and with D3 chose the arrangement, and but for magnetic metals and some other magnets set the film's thinning and inner displacements and each slab's far face, which DFT holds as they are. r²SCAN+rVV10 in our DFT code (PAW, 480 eV, dipole correction) relaxed up to 6 Å on each side of the interface, and the same atoms of each slab alone, for up to three pairs of endings. The values are those of the pair with the highest work of separation less the cost of its two cuts, which is the potential's less what the bare slabs gain in DFT. Band edges are those of the unstrained bulk crystals in HSE06, plus any spin–orbit shift from r²SCAN in VASP, lined up by the atoms' potentials in each slab's middle, and followed to the interface along any field there.", "check_against_measurements": {"summary": "The barriers were compared with published measurements on 249 pairs, whatever face was measured and with a pair's two barriers related by its measured gap, and were 0.45 eV off for electrons and 0.53 for holes (root mean square), with the largest misses on wide gaps. Their differences between two substrates under one metal beat predicting none, though for electrons only narrowly without the gaps of over 5 eV, but those between two metals on one substrate didn't: they were 0.44 eV off against 0.38, though 70% of those measured at 0.2 eV or more had the right sign. The works were compared with those of 62 pairs, mostly from liquid drops on ceramics or glass and then raised by 28% (the median by which the solid metals' calculated surface energies exceed their liquids' measured surface tensions), and were 0.76 J/m² too high on average, most of all on nitrides, SiC and diamond, and their differences were worse than predicting none (1.04 against 0.54 J/m²). The dipole is unchecked. Where two metals' barriers were calculated to differ by 0.65 eV or more, the measured difference was typically a third of that, so a ranking of metals is the calculation's, and may not hold in real contacts. The 25 electron barriers that were calculated at 0.6 eV or less, with 1.5 eV or more for holes, were 0.5 eV too low on average. About a fifth of the library was added after this comparison: most of its magnets, ordered alloys and semimetals, every crystal of over 24 atoms, and those with Pr, Nd or a noble gas. Eleven electron barriers with those metals, seven of them Cr's, were then 0.77 eV off, or 0.43 without Cr on BN, which was 2.2 eV too low. Three more were stopped unfinished.", "properties": {"electron barrier": {"bar": "missed, with an error in a change of substrate of 0.63 eV, against a bar of 0.40 and 1.31 for predicting no change", "least_change_taken_as_resolved": "0.65 eV"}, "hole barrier": {"bar": "missed, with an error in a change of substrate of 0.80 eV, against a bar of 0.40 and 1.71 for predicting no change", "least_change_taken_as_resolved": "0.8 eV"}}, "failed": {"a barrier's change between two metals on one substrate": "an error of 0.44 eV, against a bar of 0.40 and 0.38 for predicting no change", "work of separation": "an error in a change of 1.04 J/m², against a bar of 0.45 and 0.54 for predicting no change"}}, "known_limit": "Against measurements of liquid metals on crystals with a gap, this method's works of separation did worse than predicting no change. They are those of ideal, clean faces, and can be many times the measured ones, above all on diamond, SiC and nitrides. Our DFT code often warns that a k-mesh, which is shifted off Γ, lacks the crystal's symmetry. For 107 bulk crystals with that warning, the HSE06 gaps were within 0.1 eV of VASP's. Its effect on the slabs is untested.", "warnings": ["Nothing tests how far the two crystals would react in time, or whether this interface could be grown. Other faces, endings or oxygen contents can give very different values."], "caution": "Some of these results are doubtful; see the notes after them.", "substrate": {"formula": "K2Se", "space_group": "Fm-3m", "lattice_lengths_A": [7.636, 7.636, 7.636], "face": "(111)", "cells_in_the_ending": 1, "outer_planes_before_relaxing": "K, Se at 1.1 Å, K at 2.2 Å", "on_the_relaxed_bare_face": "each element's outermost atom lies at a depth of 0.0 Å for K and 1.1 Å for Se", "hse06_gap_eV": 2.96, "r2scan_rvv10_gap_without_spin_orbit_coupling_eV": 2.48, "spin_orbit_coupling_included": true, "bare_ionisation_energy_eV": 3.81, "bare_electron_affinity_eV": 0.84}, "film": {"formula": "Ru", "space_group": "P6_3/mmc", "lattice_lengths_A": [2.699, 2.699, 4.267], "face": "(0001)", "cells_in_the_ending": 1, "outer_planes_before_relaxing": "Ru, Ru at 2.1 Å", "note": "The lattice lengths are the unstrained crystal's, and the bare levels the strained film's.", "bare_work_function_eV": 5.14}, "fit": "4 cells of Ru(0001) on 1 of K₂Se(111), with [1-210] along [10-1], in 25.2 Å² and 39 atoms; the film is strained by +0.0% and +0.0% in the plane and +0.1% along its normal", "values": {"electron_barrier_eV": -0.44, "hole_barrier_eV": 3.41, "work_of_separation_J_per_m2": 0.76, "shortest_distance_across_A": 2.72, "interface_dipole_eV": 4.74}, "standard_errors": {"electron_barrier_eV": 0.44, "hole_barrier_eV": 0.44, "interface_dipole_eV": 0.44}, "definitions": {"electron_barrier_eV": "The substrate's conduction edge less the Fermi level.", "hole_barrier_eV": "The Fermi level less the substrate's valence edge.", "work_of_separation_J_per_m2": "The energy to part the interface into two relaxed slabs, with the film still strained.", "shortest_distance_across_A": "The shortest distance between an atom of the substrate and one of the film.", "interface_dipole_eV": "How far joining raises the film's levels against the substrate's, from where a common vacuum level puts them.", "standard_errors": "Rough allowances for tied endings, a field in a slab, charge in r²SCAN's bands or a semimetal's gap on the k-mesh. They aren't statistical, and leave out the method's own error."}, "search": ["the learned potential PET-MAD, with D3's dispersion, relaxed 32 placings, and has a work of separation of 1.03 J/m² for this one", "K₂Se ends, before relaxing and in one cell of its face, in K, Se at 1.1 Å, K at 2.2 Å", "Ru ends, before relaxing and in one cell of its face, in Ru, Ru at 2.1 Å"], "other_endings": [], "bonding": "shortest distance across 2.72 Å (Ru–Se, the film's atom first); contacts within 1.17 times their covalent radii and 0.7 Å of both atoms' shortest: Ru–Se 11.9 per nm² at 2.72–2.73 Å, Ru–K 15.8 per nm² at 2.94–3.39 Å", "structure": {"cell_A": [[5.4, 0.0, 0.0], [-2.7, 4.676, 0.0], [0.0, 0.0, 44.8]], "symbols": "K Se K K Se K K Se K K Se K K Se K Ru Ru Ru Ru Ru Ru Ru Ru Ru Ru Ru Ru Ru Ru Ru Ru Ru Ru Ru Ru Ru Ru Ru Ru", "substrate_atoms": 15, "positions_from_the_learned_potential_A": [[2.7, 1.56, 6.84], [0.0, 3.12, 7.91], [0.01, 0.01, 9.04], [-0.0, 3.12, 11.23], [-0.0, 0.0, 12.34], [2.7, 1.56, 13.44], [-0.0, 0.0, 15.64], [2.7, 1.56, 16.74], [-0.0, 3.12, 17.85], [2.7, 1.56, 20.05], [0.0, 3.12, 21.15], [-2.7, 4.67, 21.9], [0.03, 3.09, 24.43], [-2.68, 4.65, 25.17], [2.73, 1.53, 24.56], [0.02, 3.09, 37.96], [0.02, 1.53, 35.91], [0.02, 3.09, 33.76], [0.02, 1.53, 31.65], [0.02, 3.09, 29.45], [0.02, 1.53, 27.41], [4.07, 0.75, 37.96], [1.37, 3.87, 35.91], [4.07, 0.75, 33.76], [1.36, 3.87, 31.65], [4.08, 0.74, 29.5], [1.37, 3.87, 27.41], [2.72, 3.09, 37.96], [2.72, 1.53, 35.91], [2.72, 3.09, 33.76], [2.72, 1.53, 31.64], [2.72, 3.11, 29.5], [2.72, 1.53, 27.51], [1.37, 0.75, 37.96], [-1.33, 3.87, 35.91], [1.37, 0.75, 33.76], [-1.33, 3.86, 31.65], [1.35, 0.74, 29.5], [-1.33, 3.87, 27.41]], "relaxed_positions_A": [[2.7, 1.56, 6.84], [0.0, 3.12, 7.91], [0.01, 0.01, 9.04], [0.0, 3.12, 11.23], [0.0, 0.0, 12.34], [2.7, 1.56, 13.44], [0.0, 0.0, 15.64], [2.7, 1.56, 16.74], [0.0, 3.12, 17.85], [2.7, 1.56, 20.05], [0.0, 3.12, 21.15], [-2.7, 4.67, 21.96], [0.02, 3.09, 24.48], [-2.68, 4.65, 25.22], [2.72, 1.53, 24.63], [0.02, 3.09, 38.0], [0.02, 1.53, 35.95], [0.02, 3.09, 33.8], [0.02, 1.54, 31.68], [0.02, 3.09, 29.5], [0.02, 1.51, 27.47], [4.07, 0.75, 38.0], [1.36, 3.87, 35.95], [4.07, 0.75, 33.8], [1.37, 3.86, 31.68], [4.07, 0.75, 29.56], [1.39, 3.87, 27.47], [2.72, 3.09, 38.0], [2.71, 1.53, 35.95], [2.72, 3.09, 33.8], [2.72, 1.53, 31.67], [2.72, 3.09, 29.56], [2.72, 1.53, 27.57], [1.37, 0.75, 38.0], [-1.33, 3.87, 35.95], [1.37, 0.75, 33.8], [-1.32, 3.86, 31.68], [1.36, 0.75, 29.56], [-1.35, 3.88, 27.48]], "largest_force_eV_per_A": 0.018}, "notes_on_the_results": {"warnings": ["The Fermi level has reached r²SCAN's own conduction band, whose carriers hold it back, so the barriers are less sure. The edges are read just behind the relaxed atoms.", "A negative barrier's size isn't reliable, since the edges were corrected after the charge had settled, and the k-mesh misses the band's extremum. It means that there is little or no barrier, and that the other is about the gap.", "The joined cell has rearranged, moving an atom of K in K₂Se by 2.0 Å, and another search could end elsewhere."]}, "run_times": ["structure search with the learned potential PET-MAD and D3 (39 atoms): 114 s on 16 vCPUs (AMD EPYC).", "r²SCAN+rVV10 potentials and edges of a bulk crystal in our DFT code (3 atoms): 5 s on 16 vCPUs (AMD EPYC).", "HSE06 band edges of a bulk crystal in our DFT code (3 atoms): 11 s on 16 vCPUs (AMD EPYC).", "r²SCAN+rVV10 relaxation of a slab in our DFT code, 3 runs (15 to 39 atoms): 28 to 252 s each on 16 vCPUs (Intel Xeon).", "r²SCAN+rVV10 single point of a slab in our DFT code, 3 runs (15 to 39 atoms): 53 to 164 s each on 16 vCPUs (Intel Xeon)."]}